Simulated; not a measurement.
{"film": "amorphous In–Ga–Zn oxide (In:Ga:Zn = 2:1:3)", "defect": "one F in place of an O", "series": "F atoms in place of O in amorphous In–Ga–Zn oxide (In:Ga:Zn = 2:1:3), from site to site", "method": "Plane-wave PAW DFT in our DFT code, at the one k-point (¼, ¼, ¼) and at the film's own fixed lattice. r²SCAN found the structures, with the middle of a smooth cutoff at 330 eV in the searches and then at 540 eV. HSE06, DD-PBE0 and HISS are single points at those structures, at 510 eV. DD-PBE0 has 1/ε∞ = 0.26 of exact exchange, by the film's calculated ε∞, and HISS is a double range-separated hybrid. An even number of electrons was relaxed without spin, and then tested for a lower magnetic state in r²SCAN, but not in the hybrids. \"HSE06, relaxed\" is no single point, but has each structure converged again in HSE06. At each charge DFT relaxed starting structures about the site. Where a first round of those gave a form of the wanted sort, with an even number of electrons, a learned potential proposed more. The lowest form of that sort was taken, which needn't be the lowest in the cell. Where hops were searched, it then settled, step by step, into any lower minimum that it reaches with its charge kept, either over less than 0.2 eV or, if that minimum is no hop away, by a way no higher than its lowest hop. The film wasn't annealed about it. At +1 it's the ion F⁻ at the chosen O's site, or within 2.5 Å of it. At −1, r²SCAN searched for a form that traps two further electrons on metals, of which one lies within 4.2 Å of that site or of the ion. Where there is none, or the level (+1/−1) lies over the conduction edge, it's a shallow donor as far as this search shows, and any such trap is at most metastable. Its starts had the ion at or beside its site, so that form and level are for an ion that has had no time to diffuse away. Parting into a neutral vacancy and a distant ion is often lower, and is estimated apart, where both were calculated. That adds the vacancy's formation energy to that of the added ion that is its cell's lowest in r²SCAN, with no interaction or barrier. Charge 0 wasn't searched, since all three traps of one electron that we tested gave it to the band in a larger cell. A hop moves the defect by over 1.5 Å, or changes which anions are bonded to each other. It keeps its charge all the way, and in r²SCAN has a barrier back of at least 0.15 eV. Ways on which the charge leaves for a band weren't aimed at, and don't count. A move of under 2.5 Å counts only if the ion both loses a metal and gains one. Changing places with an O was hardly searched. A hop may only cross the void that it's in, and leaving that can take several times as much, so the lowest doesn't show how mobile it is. Its hops were aimed at places between the film's atoms. Most leave its own site vacant, though an O may move in. Those by way of a second vacancy, which may be far lower, weren't searched. A hop's barrier is r²SCAN's highest saddle over the start, with no zero-point energy or correction for images. Where it has several, those within 0.1 eV of that one were tested too, and some lower ones, as where its prefactor is large. Its rate adds the waiting time over any of them that lengthens the wait by a quarter or more in some method. An untested one may still be the slowest. A rate is along that one way, and counts no time in any minimum but the start. A hop's end may fall further. A single hop may be undone, so these aren't the activation energies of diffusion. Climbing-image nudged elastic bands (NEBs) ran towards the likeliest neighbouring minima. A saddle was sought at each hump, and any that converged was relaxed down both sides, until saddles, or NEBs with no hump, joined the two ends, or a few rounds had run. The lowest hops found are given, with each sort of end in turn. Rates are from harmonic transition-state theory with quantum modes and no thermal expansion, times Skodje and Truhlar's tunnelling factor for a parabolic barrier. A prefactor is one saddle's rate divided by exp(−barrier/kT), so it includes the zero-point energy, which the barrier leaves out. Every method's rate has r²SCAN's prefactor, in which any other mode within 15 cm⁻¹ of zero counts as 15. The modes are the whole cell's, at the lower cutoff. Structures and charges are r²SCAN's. A way that was still unjoined after a few rounds of NEBs was dropped, unless those put it under every joined hop, in which case more were run. In, Ga and Zn count as bonded to O, F or N within 2.65, 2.35 and 2.5 Å, and to Cl within 0.35 more. Two anions are bonded within 2.1 Å, or 2.3 with Cl. A metal's count of O leaves out an added O₂. Its bond to O is broken or made if it passes that length by 0.15 Å on both sides.", "film's_making": "The film is modelled by 7 cubic, periodic and stoichiometric cells of 162 atoms, with no surface and no hydrogen of their own. A learned potential cooled each from a melt, at 10 K/ps from 1,900 to 700 K, at no pressure. 3 more of this film's cells were dropped for beginning to crystallise. r²SCAN relaxed the cells to zero pressure, though a cube keeps a shear stress of about 1 GPa, and aged them: it put a vacancy (neutral, and +2) or a proton at each O, or a hydride beside each metal atom, relaxed, undid that and relaxed again, and kept any form that was over 0.04 eV lower with no O–O or metal–metal bond. A wider search can still find lower ones. A sputtered or ALD film isn't made so, and its structure may differ.", "known_errors": "At 14 sites of seven such defects in two compositions, r²SCAN's search was repeated with about twice the starts and paths. Two, of F and Cl in an O's place, found lower starts and hadn't ended. Of the others' 14 lowest barriers, eight stayed within 0.05 eV, and six fell, by 3 to 23%, so a lower hop is often missed. Converged again in cells four times as large, in r²SCAN at the lower cutoff, 13 barriers moved by 0.06 eV (root mean square; 4% of their mean), and one of them by about 20%. Another, which moves 26 atoms, didn't converge there. At the same structures, 94 r²SCAN barriers, none of them O₂'s, differed in VASP by 0.05 eV (root mean square; 4% of their mean), and the oxide ion's by 9%. Against the RPA at the same structures, 131 barriers of F, Cl, N₂ and the oxide ion differed by 8% in r²SCAN, 4% in HSE06, 5% in DD-PBE0 and 14% in HISS (root mean squares, over their mean of 1.3 eV). These defects' prefactors weren't tested, and nor was the harmonic approximation.", "lab_check": "We know of no measured barrier or rate that is surely this defect's, so these values are unchecked.", "cell": {"atoms": "In24 Ga12 Zn36 O90", "side_Å": 12.56, "film's_density_g/cm³": 6.06}, "site": "cell 1, site 143 (InZn2), an O that was chosen at random, apart from its cell's others", "charges": [{"charge": "+1", "start": {"it_is": "a fluoride ion", "its_anions": [{"atom": "F", "its_metals_(and_how_many_O_each_has)": "In at 2.17 Å (5 O), Zn at 2.38 Å (4 O), In at 2.42 Å (5 O)", "Bader_charge_e": -0.82}]}, "search": "18 relaxations at neighbouring places, 19 NEBs and 23 saddles, some of which may be the same", "hops": [{"hop": "F moves to another place", "its_move_Å": 3.82, "its_metals": {"kept": "In", "lost": "InZn", "gained": "InZn2"}, "from_its_site_at_the_start_and_the_end_Å": [0.6, 3.9], "an_O_ends_within_1_Å_of_where_it_was": false, "saddles_on_the_way": 1, "film's_change": {"furthest_move": "F by 3.82 Å", "move_over_0.5_Å": "1 F, 4 O, 1 Zn and 2 In", "bonds_broken": "3 In–O and 2 Zn–O", "bonds_made": "2 In–O, 1 Ga–O and 2 Zn–O"}, "saddle": {"its_unstable_mode_moves_most": "F", "its_anions": [{"atom": "F", "its_metals_(and_how_many_O_each_has)": "In at 2.04 Å (4 O), In at 2.08 Å (5 O), Zn at 2.45 Å (4 O)", "Bader_charge_e": -0.8}], "atoms_within_3.5_Å_of_the_moving_F_xyz": "F 0.00 0.00 0.00; In -1.33 -1.46 0.53; In 1.48 1.34 -0.59; Zn -1.41 1.79 0.90; O 2.10 -0.80 -1.03; O -1.70 0.08 1.80; O 0.00 0.74 -2.52; Zn -1.82 0.34 -1.95; O 0.01 2.75 0.01; O -2.19 -1.56 -1.39; Zn 1.60 -2.55 -0.39; O 2.13 1.61 1.46; Zn 1.03 -0.84 -2.80; O -0.28 -3.13 -0.05; O -2.58 1.66 -0.70", "imaginary_wavenumber_cm⁻¹": 74}, "end": {"it_is": "a fluoride ion", "its_anions": [{"atom": "F", "its_metals_(and_how_many_O_each_has)": "Zn at 2.09 Å (4 O), In at 2.18 Å (4 O), In at 2.21 Å (4 O), Zn at 2.42 Å (4 O)", "Bader_charge_e": -0.8}]}, "end_over_the_start_eV": {"r²SCAN": 2.11, "HSE06": 2.17, "DD-PBE0": 2.17, "HISS": 2.2, "HSE06, relaxed": 2.15}, "barrier_eV": {"r²SCAN": 2.35, "HSE06": 2.42, "DD-PBE0": 2.42, "HISS": 2.51, "HSE06, relaxed": 2.41}, "barrier's_range_across_methods": {"eV": 0.16, "percent_of_their_mean": 7}, "zero-point_change_eV": 0.04, "rates": {"100 °C": {"prefactor_THz": 0.19, "log10_of_the_rate_per_second": {"r²SCAN": -20.4, "HSE06": -21.3, "DD-PBE0": -21.4, "HISS": -22.6, "HSE06, relaxed": -21.3}, "range_in_decades": 2.2}, "250 °C": {"prefactor_THz": 0.23, "log10_of_the_rate_per_second": {"r²SCAN": -11.2, "HSE06": -11.9, "DD-PBE0": -11.9, "HISS": -12.8, "HSE06, relaxed": -11.9}, "range_in_decades": 1.6}, "400 °C": {"prefactor_THz": 0.25, "log10_of_the_rate_per_second": {"r²SCAN": -6.2, "HSE06": -6.7, "DD-PBE0": -6.7, "HISS": -7.4, "HSE06, relaxed": -6.7}, "range_in_decades": 1.2}}}], "barriers_of_the_other_hops_that_were_found,_in_r²SCAN_at_the_lower_cutoff_eV": [2.39, 2.42, 2.62, 2.65, 3.1, 3.1], "notes": ["r²SCAN's search also met a minimum 0.34 eV under the start, with the defect 3.7 Å away and 3 of the atoms moved by over 0.5 Å."]}], "note_on_the_runs": "A run of rough relaxations has up to four, with the time of all and the steps of the longest.", "run_times": ["rough r²SCAN relaxations of a search, in our DFT code, 5 runs (162 atoms): 332 to 784 s each on 4 vCPUs (AMD EPYC, AMD EPYC 9755).", "rough r²SCAN bands, with their saddles and descents, in our DFT code, 19 runs (162 atoms): 187 to 3,911 s each on 4 vCPUs (AMD EPYC, AMD EPYC 9755, Intel Xeon).", "r²SCAN saddle search and single point, in our DFT code (162 atoms): 205 s on 8 vCPUs (AMD EPYC).", "single points in HSE06, DD-PBE0, HISS, with the search for lower states, in our DFT code, 2 runs (162 atoms): 747 to 1,664 s each on 16 vCPUs (AMD EPYC, Intel Xeon).", "HSE06 saddle search and single point, in our DFT code (162 atoms): 1,056 s on 16 vCPUs (Intel Xeon 6975P-C).", "r²SCAN relaxation and single point, in our DFT code (162 atoms): 217 s on 8 vCPUs (AMD EPYC 9755).", "HSE06 relaxation and single point, in our DFT code (162 atoms): 601 s on 16 vCPUs (AMD EPYC 9755).", "the whole cell's rough r²SCAN force constants, by finite differences, in our DFT code, 2 runs (162 atoms): 19,037 to 19,163 s each on 4 vCPUs (Intel Xeon)."]}